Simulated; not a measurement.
{"material": "amorphous Si₅₂Ta₃₁Y₁₇ oxide", "family": "silicate, aluminate and oxynitride glasses", "design": {"Al": 0, "Mg": 0, "Sr": 0, "La": 0, "Y": 17, "Sc": 0, "Ta": 31, "Ti": 0, "nitrogen": 0}, "nominal_atomic_percent": {"Si": 16.94, "Ta": 10.1, "Y": 5.54, "O": 67.43}, "method": "One small cell of this glass, which a learned potential quenched from the melt. r²SCAN in the DFT code relaxed the atoms without spin, in a cell whose volume the potential had set, and HSE06 was run on the result. A gap lies between a cell's highest filled and lowest empty levels at Γ, so tail and defect states count. The formation energy is from the elements' crystals and O₂ and N₂ molecules, with no correction. The quench is many orders of magnitude faster than any real melt's, and the glass has no hydrogen or pores, so a deposited film may be denser or lighter. This composition may crystallise or unmix when it is really melted.", "check_against_measurements": "None of these values has been checked against measurements.", "atoms_in_the_cell": {"O": 52, "Si": 13, "Ta": 8, "Y": 4}, "shows_crystalline_order": false, "formation_energy_ev_per_atom": -3.047, "r2scan_gap_ev": 4.016, "hse06_gap_ev": 5.168, "relaxation": {"converged": true, "steps": 11, "energy_change_ev": -0.222, "largest_force_left_ev_per_angstrom": 0.023}, "structure_from_the_learned_potential": {"cubic_cell_side_angstrom": 10.433, "positions_angstrom": {"O": [[7.237, 7.926, 5.438], [9.77, 1.757, 5.974], [8.498, 1.375, 8.229], [4.875, 0.827, 4.48], [4.016, 3.238, 4.17], [7.587, 9.3, 8.177], [5.569, 2.265, 6.93], [2.386, 8.537, 0.875], [5.169, 6.574, 0.58], [9.791, 4.544, 10.164], [2.345, 6.154, 4.497], [6.225, 1.071, 9.329], [8.913, 6.389, 8.364], [0.538, 2.222, 0.469], [9.524, 3.799, 7.686], [0.385, 4.264, 2.26], [3.993, 1.128, 1.953], [2.87, 8.616, 8.722], [7.393, 8.686, 0.609], [2.689, 10.056, 3.783], [7.406, 0.604, 5.802], [5.023, 9.246, 2.748], [3.33, 3.685, 6.67], [1.102, 9.306, 5.908], [0.428, 7.202, 10.233], [5.167, 9.778, 7.354], [8.645, 3.073, 1.467], [6.712, 7.181, 2.824], [3.532, 8.602, 5.813], [1.18, 6.723, 2.293], [6.208, 3.056, 2.496], [10.38, 10.198, 9.83], [7.132, 1.02, 1.401], [5.816, 5.046, 4.14], [1.356, 6.329, 7.34], [2.475, 0.504, 9.963], [5.918, 7.278, 8.148], [8.341, 1.824, 3.726], [4.705, 9.368, 0.052], [4.597, 4.156, 9.865], [7.123, 5.693, 6.381], [10.31, 7.429, 4.397], [4.208, 4.537, 1.956], [2.692, 5.919, 0.256], [9.426, 9.971, 4.519], [9.444, 8.337, 6.722], [2.8, 0.801, 6.156], [0.788, 4.444, 5.219], [0.697, 1.77, 8.314], [4.008, 6.197, 6.951], [8.858, 5.48, 3.883], [7.3, 4.423, 9.0]], "Si": [[10.123, 3.555, 0.986], [8.852, 4.771, 8.836], [4.157, 5.301, 0.508], [1.636, 7.063, 0.812], [2.539, 9.812, 5.369], [8.753, 0.934, 5.008], [7.637, 2.204, 2.347], [10.129, 8.73, 5.284], [9.739, 2.196, 7.545], [5.049, 4.0, 3.209], [4.149, 0.117, 3.174], [3.131, 9.428, 10.2], [0.914, 1.07, 9.784]], "Ta": [[4.102, 2.117, 5.729], [5.839, 8.18, 1.379], [0.471, 5.643, 3.698], [7.264, 6.277, 4.397], [2.282, 5.299, 6.136], [7.661, 7.473, 7.279], [4.261, 8.078, 7.475], [6.644, 0.525, 7.554]], "Y": [[5.153, 2.035, 0.478], [5.561, 4.641, 7.802], [8.184, 0.012, 10.137], [0.495, 7.994, 8.367]]}}, "structure_relaxed_by_dft": {"cubic_cell_side_angstrom": 10.433, "positions_angstrom": {"O": [[7.353, 7.902, 5.385], [9.799, 1.728, 6.0], [8.49, 1.404, 8.272], [4.888, 0.87, 4.476], [3.983, 3.221, 4.152], [7.583, 9.318, 8.22], [5.565, 2.29, 6.912], [2.382, 8.516, 0.871], [5.137, 6.607, 0.518], [9.781, 4.52, 10.166], [2.324, 6.103, 4.407], [6.221, 1.092, 9.342], [8.932, 6.377, 8.326], [0.512, 2.193, 0.464], [9.537, 3.79, 7.691], [0.412, 4.259, 2.264], [4.027, 1.146, 1.932], [2.899, 8.575, 8.732], [7.387, 8.678, 0.663], [2.742, 10.069, 3.764], [7.447, 0.564, 5.868], [5.088, 9.289, 2.754], [3.272, 3.688, 6.603], [1.116, 9.294, 5.854], [0.445, 7.164, 10.173], [5.156, 9.784, 7.344], [8.674, 3.067, 1.501], [6.615, 7.096, 2.817], [3.542, 8.59, 5.797], [1.011, 6.803, 2.272], [6.245, 3.084, 2.554], [10.379, 10.176, 9.81], [7.125, 1.055, 1.43], [5.786, 5.007, 4.271], [1.384, 6.422, 7.245], [2.464, 0.467, 9.957], [5.949, 7.341, 8.073], [8.347, 1.829, 3.775], [4.71, 9.358, 0.079], [4.572, 4.188, 9.856], [7.166, 5.705, 6.392], [10.247, 7.37, 4.496], [4.289, 4.557, 1.964], [2.651, 5.881, 0.371], [9.436, 9.967, 4.497], [9.427, 8.411, 6.745], [2.822, 0.781, 6.156], [0.672, 4.511, 5.249], [0.706, 1.76, 8.315], [4.019, 6.198, 6.941], [8.804, 5.441, 3.782], [7.301, 4.427, 8.982]], "Si": [[10.134, 3.549, 0.988], [8.861, 4.762, 8.829], [4.151, 5.315, 0.523], [1.595, 7.063, 0.816], [2.559, 9.81, 5.343], [8.773, 0.92, 5.036], [7.653, 2.225, 2.396], [10.117, 8.73, 5.291], [9.737, 2.182, 7.567], [5.058, 3.998, 3.257], [4.202, 0.151, 3.166], [3.14, 9.412, 10.208], [0.909, 1.048, 9.774]], "Ta": [[4.102, 2.122, 5.738], [5.818, 8.184, 1.383], [0.411, 5.659, 3.672], [7.25, 6.246, 4.369], [2.22, 5.297, 6.071], [7.697, 7.443, 7.231], [4.254, 8.05, 7.449], [6.651, 0.475, 7.598]], "Y": [[5.219, 2.106, 0.517], [5.56, 4.62, 7.765], [8.201, 0.022, 10.191], [0.512, 8.044, 8.349]]}}, "run_times": ["a learned potential's quench at 7 K/ps in LAMMPS, 4 melts to a run, 4 runs (396 to 399 atoms): 3,634 to 4,031 s each on 4 vCPUs (AMD EPYC).", "a learned potential's quench of 6 small cells in LAMMPS (80 atoms): 263 s on 4 vCPUs (AMD EPYC).", "r²SCAN relaxation, 6 runs (76 to 80 atoms): 75 to 226 s each on 16 vCPUs (Intel Xeon).", "r²SCAN single point, 6 runs (76 to 80 atoms): 9 to 28 s each on 16 vCPUs (Intel Xeon).", "HSE06 single point, 6 runs (76 to 80 atoms): 18 to 38 s each on 16 vCPUs (Intel Xeon)."]}